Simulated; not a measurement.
{"reaction": "Ir(MeCp) + SiHCl3 → IrH(SiCl3)(MeCp)", "what": "Oxidative addition in the gas: the metal inserts into the Si–H bond of SiHCl3.", "abbreviations": {"MeCp": "methylcyclopentadienyl, C6H7"}, "about": "One reaction of two uncharged molecules in the gas. The first is a precursor for atomic layer or chemical vapour deposition, a fragment of one or the product of its earlier exchanges, and the other a co-reactant, etchant, by-product or radical that it may meet. Such reactions run where doses overlap, and are only analogues of those on a surface. The reaction was listed by rule, so the same pair may react faster in another way, and its molecules may never have been made. Each is taken as a monomer, though some, such as BH3 and many of Al's, dimerise. Formulas show which atoms are joined, and no multiple bonds.", "method": {"program": "PySCF 2.15.1, in Gaussian basis sets with density fitting. Elements beyond Kr have scalar-relativistic core potentials, and lighter ones no relativity.", "search": "The learned potential OrbMol-v2 searched each molecule's shapes, conformers and spins. It sought the path from random guesses with the bonds half made, and by drawing the free molecules together, and followed each saddle down on both sides. Isomers of one complex are taken to interconvert freely.", "structures": "The lowest few forms of each molecule and the lowest path's saddles were relaxed in ωB97X-D3(BJ), in def2-TZVP with def2-SVP on C and H. So were that path's intermediates, and the reactants' complex and the deepest one where the potential binds them by over 34 kJ/mol, in one whole spin. That functional also gave the harmonic vibrations (by finite differences), the dipoles, the Mayer bond orders and the Hirshfeld charges, whose free atoms are spherical, spin-restricted Hartree–Fock ones.", "energies": "Single points on those structures in def2-TZVPD, with no counterpoise correction. ωB97M-V is the main method, and each molecule has the spin that is lowest in it. Open shells are unrestricted, and so is a singlet saddle, pair's complex or molecule with a partly filled d shell, where ωB97X-D3(BJ) finds that lower. Those states were tested for stability only in that functional, from which the others start. The d⁰ molecules of Cr, Ru and Os were tested too, unless a doubt says otherwise, but are taken as open shells only where all four functionals prefer that by 8 kJ/mol or more, since exact exchange favours it. Other singlet molecules are restricted and untested. r²SCAN has no exact exchange, and usually puts barriers too low. Spin–orbit coupling is left out, but for the levels of free O, OH and halogen atoms, which are from separate first-order PBE0 runs in our DFT code.", "thermal_terms": "Ideal gases at 1 bar, of rigid rotors with unscaled harmonic vibrations, each in one conformer. The entropy of modes under about 100 cm⁻¹ is damped by Grimme's formula. All the methods share these terms.", "rates": "Transition-state theory from the free reactants over each saddle, with Eckart's tunnelling. That is in series with their meeting, as hard spheres 5 Å across, and with the products' parting, by detailed balance with such a meeting (or for a single product, with its falling apart at kT/h). They're forward rates, in the limit of high pressure, with any complex in a steady state. An error of 10 kJ/mol changes one eightfold at 300 °C. The shared entropies' error can be tenfold too, and isn't in the spread."}, "known_errors": ["Against measurements on small molecules, ωB97M-V missed three of our five marks. Its reaction enthalpies are off by 7 kJ/mol on average (8%) in 27 cases with no transition metal, which passed, and by 20 (24%) in 14 with one, which missed. Its 16 rates of abstraction are off threefold on average, which passed. Its 12 other rates are off twentyfold, and their changes between like cases by 106%, which missed. The worst are its only two of transition metals: Ti(NMe2)4 with NH3 is ten million times too slow, for no known reason, and Fe(CO)4 with H2, which changes spin, 20,000 times too fast. Its 20 activation energies are off by 7 kJ/mol (42%), which missed. In that order CCSD(T), which lacks that Ti case, is off by 6%, 16%, elevenfold, eightfold and 21%. Four more cases have no calculated rate. Nearly all the rates are of silanes and germanes, and none is of Mo, W, Ru, Rh or Ir, nor of an exchange between centres, a silylation, an addition to an oxo or a transfer of O.", "In 47 random cases with a rate, most of them small, a separate search from other random starts gave one over ten times higher in 1 (2%), by 300,000 times, and over ten times lower in 2.", "DFT refines only the potential's lowest saddle for a stage, unless that fails. "], "molecules": {"Ir(MeCp)": {"spin": "triplet", "other_spins_over_it_kJ_mol": {"singlet": {"ωB97M-V": 32.2, "PW6B95-D3(BJ)": 19.5, "PBE0-D3(BJ)": 25.1, "r²SCAN-D4": 26.0}}, "charges_e": ["Ir +0.03"], "dipole_D": 0.5, "symmetry_number": 1}, "SiHCl3": {"spin": "singlet", "reacting_bonds": ["Si–H 1.47 Å, order 0.94"], "charges_e": ["Si +0.35"], "dipole_D": 0.83, "symmetry_number": 3}, "IrH(SiCl3)(MeCp)": {"spin": "singlet", "reacting_bonds": ["Ir–Si 2.22 Å, order 1.09", "Ir–H 1.59 Å, order 0.84"], "charges_e": ["Ir -0.00"], "dipole_D": 4.33, "symmetry_number": 1}}, "the_parted_bond_in_the_product": "Si–H 2.46 Å, order 0.10", "reaction_enthalpy_at_298_K_kJ_mol": {"ωB97M-V": -360.6, "PW6B95-D3(BJ)": -360.7, "PBE0-D3(BJ)": -366.2, "r²SCAN-D4": -363.5, "range": "5.6 kJ/mol, 2% of their mean size", "signs": "agree"}, "of_which_zero_point_kJ_mol": 7.1, "reaction_entropy_at_298_K_J_mol_K": -191.2, "ωB97M-V_reaction_free_energy_at_1_bar_kJ_mol": {"100 °C": -288.3, "200 °C": -268.1, "300 °C": -247.8, "400 °C": -227.6}, "paths": [{"whole_spin": "singlet", "tries": 72, "path": "The lowest found. A lower one may exist.", "stages": [{"no_barrier": "On the potential the free reactants can fall together into the product with no barrier. ωB97X-D3(BJ) single points at 21 places on that approach, from +44 to -400 kJ/mol over those molecules in their lowest spins, show none over 4 kJ/mol, though one between two of them wouldn't show, and that functional and basis tend to bind more than ωB97M-V does."}]}, {"whole_spin": "triplet", "tries": 80, "path": "The lowest found. A lower one may exist.", "stages": [{"no_saddle_in_DFT": "On the potential the free reactants can fall together into the product with no barrier. ωB97X-D3(BJ) single points at 19 places on that approach, from -18 to -284 kJ/mol over those molecules in their lowest spins, rise by 12 kJ/mol, so there may be a barrier of up to about that, but a search from their top found no saddle of this reaction."}]}], "rates": {"whole_spin": "singlet", "no_saddle": "The methods enter only by the reaction's free energy, so their agreement says nothing of the rate's error.", "°C": [100, 200, 300, 400], "log10_rate_constant_cm3_per_molecule_and_s": {"hard spheres": [-9.6, -9.6, -9.5, -9.5]}, "ωB97M-V_log10_chance_per_collision": [0.0, 0.0, 0.0, 0.0], "ωB97M-V_limited_at_300_°C_by": "the reactants' meeting, so this is only a ceiling, and the need to line up can make the real rate far lower"}, "doubts": ["A single product has to lose its energy in collisions, so at a reactor's low pressure the rate can be far lower, or the product may fall apart in another way.", "An open 5d shell has strong spin–orbit coupling, which is left out, and can move these energies by tens of kJ/mol.", "Some of these results are doubtful; see the notes after them."], "notes_on_the_results": {"doubts": ["A stage of the triplet path has no saddle in DFT, and its rate takes that stage to be no bottleneck.", "The rate is the singlet path's, which the reactants in their lowest spins can reach only by a change of spin. That crossing wasn't calculated, and can make it far slower.", "In the product an atom bridges the metal and a Si (Si–Cl 2.20 Å, order 0.81), which its formula doesn't show."]}, "run_times": ["search over shapes, conformers and spins, with the learned potential OrbMol-v2, 3 runs (5 to 19 atoms): 15 to 100 s each on 4 vCPUs (AMD EPYC, Intel Xeon).", "ωB97X-D3(BJ) relaxations and vibrations, and single points in four functionals, in PySCF, 2 runs (5 to 14 atoms): 83 to 3,401 s each on 8 vCPUs (AMD EPYC, Intel Xeon).", "ωB97X-D3(BJ) relaxations and vibrations, and single points in four functionals, in PySCF, 3 runs (19 atoms): 1,949 to 3,555 s each on 16 vCPUs (AMD EPYC, Intel Xeon).", "search for a reaction's path, with the learned potential OrbMol-v2, 2 runs (19 atoms): 413 to 692 s each on 16 vCPUs (AMD EPYC).", "ωB97X-D3(BJ) single points along a path, in PySCF (19 atoms): 1,441 s on 16 vCPUs (AMD EPYC).", "ωB97X-D3(BJ) single points along a path, and a saddle search from its top, in PySCF (19 atoms): 5,850 s on 16 vCPUs (AMD EPYC).", "ωB97X-D3(BJ) relaxation of a complex, in PySCF (19 atoms): 5,169 s on 16 vCPUs (AMD EPYC).", "search for forms with a further donor on the metal, with the learned potential OrbMol-v2 (19 atoms): 41 s on 8 vCPUs (Intel Xeon)."]}